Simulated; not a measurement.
{"reaction": "TiCl4 + CH3CH2OH → Ti(CH3CH2O)Cl3 + HCl", "what": "Protolysis in the gas: the CH3CH2O of CH3CH2OH takes the place of Cl on Ti, and that leaves with its H.", "about": "One reaction of two uncharged molecules in the gas. The first is a precursor for atomic layer or chemical vapour deposition, a fragment of one or the product of its earlier exchanges, and the other a co-reactant, etchant, by-product or radical that it may meet. Such reactions run where doses overlap, and are only analogues of those on a surface. The reaction was listed by rule, so the same pair may react faster in another way, and its molecules may never have been made. Each is taken as a monomer, though some, such as BH3 and many of Al's, dimerise. Formulas show which atoms are joined, and no multiple bonds.", "method": {"program": "PySCF 2.15.1, in Gaussian basis sets with density fitting. Elements beyond Kr have scalar-relativistic core potentials, and lighter ones no relativity.", "search": "The learned potential OrbMol-v2 searched each molecule's shapes, conformers and spins. It sought the path from random guesses with the bonds half made, and by drawing the free molecules together, and followed each saddle down on both sides. Isomers of one complex are taken to interconvert freely.", "structures": "The lowest few forms of each molecule and the lowest path's saddles were relaxed in ωB97X-D3(BJ), in def2-TZVP with def2-SVP on C and H. So were that path's intermediates, and the reactants' complex and the deepest one where the potential binds them by over 34 kJ/mol, in one whole spin. That functional also gave the harmonic vibrations (by finite differences), the dipoles, the Mayer bond orders and the Hirshfeld charges, whose free atoms are spherical, spin-restricted Hartree–Fock ones.", "energies": "Single points on those structures in def2-TZVPD, with no counterpoise correction. ωB97M-V is the main method, and each molecule has the spin that is lowest in it. Open shells are unrestricted, and so is a singlet saddle, pair's complex or molecule with a partly filled d shell, where ωB97X-D3(BJ) finds that lower. Those states were tested for stability only in that functional, from which the others start. The d⁰ molecules of Cr, Ru and Os were tested too, unless a doubt says otherwise, but are taken as open shells only where all four functionals prefer that by 8 kJ/mol or more, since exact exchange favours it. Other singlet molecules are restricted and untested. r²SCAN has no exact exchange, and usually puts barriers too low. Spin–orbit coupling is left out, but for the levels of free O, OH and halogen atoms, which are from separate first-order PBE0 runs in our DFT code.", "CCSD(T)": "On restricted Hartree–Fock orbitals with a frozen core, in def2-TZVPP, plus MP2's change on going to def2-QZVPP. It isn't extrapolated to a complete basis. Transition metals' outer s and p shells, and the d shells of Ga to Br and In to I, are correlated in these valence bases with no counterpoise correction, which overbinds their saddles and complexes (by up to 26 kJ/mol, or 39%, in a few tests in MP2).", "thermal_terms": "Ideal gases at 1 bar, of rigid rotors with unscaled harmonic vibrations, each in one conformer. The entropy of modes under about 100 cm⁻¹ is damped by Grimme's formula. All the methods share these terms.", "rates": "Transition-state theory from the free reactants over each saddle, with Eckart's tunnelling. That is in series with their meeting, as hard spheres 5 Å across, and with the products' parting, by detailed balance with such a meeting (or for a single product, with its falling apart at kT/h). They're forward rates, in the limit of high pressure, with any complex in a steady state. An error of 10 kJ/mol changes one eightfold at 300 °C. The shared entropies' error can be tenfold too, and isn't in the spread."}, "known_errors": ["Against measurements on small molecules, ωB97M-V missed three of our five marks. Its reaction enthalpies are off by 7 kJ/mol on average (8%) in 27 cases with no transition metal, which passed, and by 20 (24%) in 14 with one, which missed. Its 16 rates of abstraction are off threefold on average, which passed. Its 12 other rates are off twentyfold, and their changes between like cases by 106%, which missed. The worst are its only two of transition metals: Ti(NMe2)4 with NH3 is ten million times too slow, for no known reason, and Fe(CO)4 with H2, which changes spin, 20,000 times too fast. Its 20 activation energies are off by 7 kJ/mol (42%), which missed. In that order CCSD(T), which lacks that Ti case, is off by 6%, 16%, elevenfold, eightfold and 21%. Four more cases have no calculated rate. Nearly all the rates are of silanes and germanes, and none is of Mo, W, Ru, Rh or Ir, nor of an exchange between centres, a silylation, an addition to an oxo or a transfer of O.", "In 47 random cases with a rate, most of them small, a separate search from other random starts gave one over ten times higher in 1 (2%), by 300,000 times, and over ten times lower in 2.", "DFT refines only the potential's lowest saddle for a stage, unless that fails. "], "molecules": {"TiCl4": {"spin": "singlet", "reacting_bonds": ["Ti–Cl 2.16 Å, order 1.20"], "dipole_D": 0.0, "symmetry_number": 12}, "CH3CH2OH": {"spin": "singlet", "reacting_bonds": ["H–O 0.96 Å, order 0.98"], "dipole_D": 1.66, "symmetry_number": 1}, "Ti(CH3CH2O)Cl3": {"spin": "singlet", "reacting_bonds": ["Ti–O 1.71 Å, order 1.18"], "dipole_D": 4.16, "symmetry_number": 1}, "HCl": {"spin": "singlet", "reacting_bonds": ["H–Cl 1.28 Å, order 0.99"], "dipole_D": 1.26, "symmetry_number": 1}}, "reaction_enthalpy_at_298_K_kJ_mol": {"ωB97M-V": -25.6, "PW6B95-D3(BJ)": -21.2, "PBE0-D3(BJ)": -20.2, "r²SCAN-D4": -20.8, "CCSD(T)": -24.5, "range": "5.4 kJ/mol, 24% of their mean size", "signs": "agree"}, "of_which_zero_point_kJ_mol": -10.8, "reaction_entropy_at_298_K_J_mol_K": 1.4, "ωB97M-V_reaction_free_energy_at_1_bar_kJ_mol": {"100 °C": -25.3, "200 °C": -24.3, "300 °C": -23.3, "400 °C": -22.2}, "paths": [{"whole_spin": "singlet", "tries": 264, "path": "The lowest found. A lower one may exist.", "stages": [{"saddle_between": "the reactants' complex and the products' complex, by descents in DFT", "imaginary_mode_cm-1": "856i", "enthalpy_over_the_free_reactants_at_298_K_kJ_mol": {"ωB97M-V": 13.8, "PW6B95-D3(BJ)": 15.6, "PBE0-D3(BJ)": 8.2, "r²SCAN-D4": 2.5, "CCSD(T)": 15.5, "range": "13.1 kJ/mol, 118% of their mean size", "signs": "agree"}, "of_which_zero_point_kJ_mol": -10.0, "entropy_at_298_K_J_mol_K": -157.6, "parting": ["Ti–Cl 2.68 Å, order 0.49", "H–O 1.29 Å, order 0.31"], "forming": ["Ti–O 1.88 Å, order 0.77", "H–Cl 1.48 Å, order 0.60"], "charge_on_the_first_reactants_atoms_e": -0.11, "structure_Å": "Ti 0.00 0.00 0.00; Cl -0.67 -0.70 1.94; Cl 1.73 1.20 0.57; Cl -1.52 -1.88 -1.16; Cl -1.28 1.50 -0.91; C 2.60 -2.49 0.26; H 2.46 -1.87 1.16; H 3.62 -2.89 0.26; H 1.90 -3.34 0.31; C 2.36 -1.68 -1.00; H 2.51 -2.28 -1.91; H 3.03 -0.80 -1.04; O 1.02 -1.18 -1.05; H -0.05 -1.85 -1.32"}], "lowest_complexes_found": [{"what": "the reactants' complex", "enthalpy_over_the_free_reactants_at_298_K_kJ_mol": {"ωB97M-V": -51.3, "PW6B95-D3(BJ)": -49.1, "PBE0-D3(BJ)": -48.1, "r²SCAN-D4": -50.0, "range": "3.2 kJ/mol, 6% of their mean size", "signs": "agree"}, "entropy_at_298_K_J_mol_K": -148.4, "parting": ["Ti–Cl 2.22 Å, order 1.06", "H–O 0.97 Å, order 0.94"], "forming": ["Ti–O 2.22 Å, order 0.31", "H–Cl 2.58 Å, order 0.02"], "charge_on_the_first_reactants_atoms_e": -0.22}]}], "rates": {"°C": [100, 200, 300, 400], "log10_rate_constant_cm3_per_molecule_and_s": {"ωB97M-V": [-16.5, -16.0, -15.7, -15.5], "PW6B95-D3(BJ)": [-16.7, -16.2, -15.9, -15.6], "PBE0-D3(BJ)": [-15.7, -15.4, -15.2, -15.0], "r²SCAN-D4": [-15.0, -14.8, -14.7, -14.6], "CCSD(T)": [-16.7, -16.2, -15.9, -15.6], "range": [1.7, 1.4, 1.2, 1.0]}, "ωB97M-V_log10_chance_per_collision": [-7.0, -6.6, -6.4, -6.1], "ωB97M-V_limited_at_300_°C_by": "a saddle", "ωB97M-V_tunnelling_factor_at_the_highest_saddle": [1.6, 1.4, 1.2, 1.2]}, "run_times": ["search over shapes, conformers and spins, with the learned potential OrbMol-v2, 4 runs (2 to 12 atoms): 10 to 29 s each on 4 vCPUs (AMD EPYC, Intel Xeon).", "ωB97X-D3(BJ) relaxations and vibrations, and single points in four functionals, in PySCF, 2 runs (5 to 12 atoms): 186 to 592 s each on 8 vCPUs (AMD EPYC).", "ωB97X-D3(BJ) relaxations and vibrations, and single points in four functionals, in PySCF, 2 runs (2 to 9 atoms): 8 to 112 s each on 4 vCPUs (AMD EPYC, Intel Xeon).", "search for a reaction's path, with the learned potential OrbMol-v2, 2 runs (14 atoms): 431 to 460 s each on 16 vCPUs (AMD EPYC).", "ωB97X-D3(BJ) saddle search and vibrations, and single points in four functionals, in PySCF (14 atoms): 2,540 s on 8 vCPUs (AMD EPYC).", "ωB97X-D3(BJ) relaxation of a complex, its vibrations, and single points in four functionals, in PySCF (14 atoms): 1,121 s on 8 vCPUs (AMD EPYC).", "CCSD(T) in a triple-zeta basis, and MP2 in that and a quadruple-zeta one, in PySCF (14 atoms): 2,920 s on 32 vCPUs (Intel Xeon).", "CCSD(T) in a triple-zeta basis, and MP2 in that and a quadruple-zeta one, in PySCF (5 atoms): 423 s on 8 vCPUs (AMD EPYC).", "CCSD(T) in a triple-zeta basis, and MP2 in that and a quadruple-zeta one, in PySCF, 2 runs (2 to 9 atoms): 4 to 73 s each on 4 vCPUs (AMD EPYC, Intel Xeon).", "CCSD(T) in a triple-zeta basis, and MP2 in that and a quadruple-zeta one, in PySCF (12 atoms): 2,667 s on 16 vCPUs (AMD EPYC)."]}